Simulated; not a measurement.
{"formula": "KGdTe2O8", "space_group": "Cmcm", "property": "refractive index and optical absorption", "method": {"name": "r²SCAN by independent particles, moved to HSE06's gap, without excitons, local fields, phonons or spin–orbit coupling", "program": "dft", "known_error": "We have no test on magnets, and in our tests on 54 other crystals with direct gaps over 1.2 eV, it missed the refractive index measured below the gap by 3% on average."}, "notes": ["In a magnet one shift for all transitions is crude, and those within an ion's own shell, which colour many such crystals, are missing. If p, d or f levels of Te form a band edge, spin–orbit coupling mixes them, which can brighten a weak or forbidden transition, though not one that parity forbids, and can shrink the spread between polarisations. r²SCAN misplaces the f levels of Gd, so the transitions from or to them are unreliable.", "The onsets share the error of HSE06's gap. In our tests on 150 semiconductors to which it gave 1 to 4 eV, HSE06 missed the measured gap by 0.3 eV on average, and was up to about 1 eV too narrow in ionic ones.", "The remaining notes are on the crystal's structure and ground state.", "The gap in r²SCAN is typically 20 to 30% too narrow, by our tests.", "r²SCAN can choose the wrong magnetic order, or give one to a crystal that really has none."], "caution": "The crystal's structure or ground state is in some doubt; see the notes after the results.", "values": {"refractive_index_at_long_wavelengths": 1.91, "electronic_permittivity": 3.63, "refractive_index_at_589_nm": 1.94, "refractive_index_at_589_nm_by_polarisation": {"along a": 1.98, "along b": 1.92, "along c": 1.93}, "birefringence_at_long_wavelengths": 0.052, "birefringence_at_589_nm": 0.063, "abbe_number": 33, "onset_of_direct_absorption_at_1_per_μm_eV": 4.15, "onset_above_band_gap_eV": 0.74, "onset_of_direct_absorption_at_10_per_μm_eV": 4.86, "direct_absorption_at_589_nm_per_μm": 0, "efficiency_of_an_ideal_solar_cell_0.5_μm_thick_by_direct_absorption_percent": 0.0}, "structure": {"cell": {"a": 8.385, "b": 10.349, "c": 7.434}, "sites": [["K", "4c", 0, 0.1731, 0.25], ["Gd", "4c", 0, 0.7727, 0.25], ["Te", "8e", 0.3124, 0, 0], ["O", "8f", 0, 0.383, 0.0374], ["O", "8g", 0.1735, 0.5705, 0.25], ["O", "16h", 0.172, 0.1285, 0.5597]], "relaxed_in": "r²SCAN", "starting_structure": "a guess, made by putting other elements into another crystal's structure, and relaxing or resizing it with learned potentials"}, "ground_state": {"method": "r²SCAN", "program": "dft", "energy_above_hull_meV_per_atom": 0, "magnetic_order": "ferromagnetic", "kind_of_order_is_decided_in_this_method": false}, "notes_on_the_results": {"notes": ["Every transition is moved up by 1.07 eV, which makes the least direct gap 3.77 eV, as in HSE06. The band gap in HSE06 is 3.41 eV, and without phonons nothing is absorbed between the two.", "The transition across r²SCAN's least direct gap, at Γ, is forbidden or nearly so: its Kane energy 2|p|²/m is under 0.01 eV. The first transition at that point whose mean Kane energy is 1 eV or more lies 0.50 eV higher.", "Direct absorption that is under 1 per μm, but can still matter in a thick piece, begins at the least direct gap of 3.77 eV.", "Some polarisation reaches 1 per μm at 4.09 eV, and at 4.43 eV all of them do, a spread of 0.33 eV. By axis, it is first reached at 4.17 eV along a, 4.43 eV along b and 4.09 eV along c.", "Up to 11 eV, the mean ε₂, smoothed by 0.1 eV, has peaks of 2.1 at 5.8 eV and 5.9 at 10.4 eV.", "The remaining notes are on the crystal's structure and ground state.", "The magnetic order is undecided, since the lowest states are too close to rank with confidence.", "The gap depends on the order: in r²SCAN and on the same k-points, another state, with opposed spins and no net moment, has a gap that is 0.06 eV wider."]}, "run_times": {"this_property": ["HSE06 single point with band energies (24 atoms, 36 k-points, bands at 3 k-points, spin-polarised): 1.8 min on 16 vCPUs (Intel Xeon).", "r²SCAN single point with independent-particle optics (24 atoms, 128 k-points, 64-point k-mesh for the optics, 209 bands, k·p interpolation between the k-points, spin-polarised): 63 s on 16 vCPUs (Intel Xeon).", "r²SCAN single point with independent-particle optics (24 atoms, 128 k-points, 1 k-point for the optics, 62 empty bands, spin-polarised): 88 s on 16 vCPUs (Intel Xeon).", "Together these used 69 vCPU-minutes."]}}